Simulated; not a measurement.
{"formula": "ZrTcSb", "space_group": "I4/mmm", "property": "orbital make-up of the electronic states", "method": {"name": "r²SCAN, with Löwdin's projections of the states", "program": "our DFT code", "known_error": "In our tests on 61 crystals, our DFT code and VASP agreed within 0.05 eV on a centre and 1 point on a share nine times in ten, but another choice of orbitals often changes a share by 10 to 60% of itself, and typically moves a centre by 0.1 eV, or by 0.3 for an early metal's d and 0.7 for a metal's p."}, "notes": ["Our DFT code projects the states on free atoms' orbitals, made orthogonal by Löwdin's method, and our own script averages over energy, so counts and shares are approximate.", "A shell's centre is the mean energy of the middle 80% of its filled states, over all its element's atoms, and its marks are the means around their 10% and 90% points. Its count includes its share of the bonds, so a formally empty shell has one too.", "Energies are from the Fermi level, and states are counted down to −12 eV, or −17 for Zr 4d, Sb 5s and Sb 5p. A shell may have gaps between its marks, so its centre is a mean and needn't be a level. Weight in a distant band can pull a mark far out, and the centre too.", "Densities of states are of both spins, and are converged to about 5%, except beside narrow peaks and in dips. Those at the Fermi level are averaged over about 0.1 eV, so beside a steep edge they take in its tail.", "The rest of the states lies in shells that aren't named, such as most elements' outer s, or in no orbital, as between the atoms. Most metals' empty p shells aren't projected on, so their neighbours' counts and shares take in part of that weight.", "These states are calculated without spin–orbit coupling, which would split Sb 5p."], "structure": {"cell": {"a": 4.319, "c": 13.176}, "sites": [["Zr", "4e", 0, 0, 0.1348], ["Tc", "4c", 0, 0.5, 0], ["Sb", "4e", 0, 0, 0.3661]], "relaxed_in": "r²SCAN", "starting_structure": "a guess, made by putting other elements into another crystal's structure, and relaxing or resizing it with learned potentials"}, "values": {"filled_shells": {"Zr 4d": {"electrons_per_atom": 3.1, "centre_eV": -2.79, "lower_mark_eV": -6.0, "upper_mark_eV": -0.7}, "Tc 4d": {"electrons_per_atom": 6.3, "centre_eV": -2.6, "lower_mark_eV": -4.8, "upper_mark_eV": -0.8}, "Sb 5s": {"electrons_per_atom": 1.5, "centre_eV": -10.69, "lower_mark_eV": -11.5, "upper_mark_eV": -8.0}, "Sb 5p": {"electrons_per_atom": 3.6, "centre_eV": -4.11, "lower_mark_eV": -5.8, "upper_mark_eV": -2.0}}, "states_at_the_fermi_level_per_eV_per_atom": 0.69, "mean_states_per_eV_per_atom_in_ranges_from_the_fermi_level": {"−1.5 to 0 eV": 0.47, "−0.3 to 0 eV": 0.67, "0 to 0.3 eV": 0.64, "0 to 1.5 eV": 0.66}, "shares_at_the_fermi_level_percent": {"Tc 4d": 53, "Zr 4d": 31, "Sb 5p": 8, "the rest": 7}, "states_at_the_fermi_level_per_eV_per_atom_of_its_element": {"Zr 4d": 0.65, "Tc 4d": 1.09, "Sb 5s": 0.006, "Sb 5p": 0.17}}, "ground_state": {"method": "r²SCAN", "program": "our DFT code", "energy_above_hull_meV_per_atom": 0, "magnetic_order": "none"}, "notes_on_the_results": {"notes": ["Within 1.5 eV of the Fermi level the density of states, per eV and atom and averaged over about 0.1 eV, is highest (0.87) at +0.80 eV. It stays above half of that from −0.42 to +0.97 eV. Within 1.5 eV of the Fermi level it is lowest (0.21) at −0.75 eV."]}, "run_times": {"this_property": ["Our DFT code, r²SCAN single point with density of states (6 atoms, 9×9×9 k-mesh, 16×16×16 k-mesh for the density of states): 27 s on 16 vCPUs (Intel Xeon)."]}}